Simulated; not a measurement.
{"series": "Grain boundaries in HfN (rock salt): symmetric tilt about [-111]", "what_changes": "the tilt angle, which is 0° on (110)", "about": "These values are gathered from the members' own records, and the series may have further members that aren't given here. A pair of members is compared in the methods that have both. The methods disagree on it if two put it in opposite orders, each by more than any stated margin, and it's otherwise too close to tell if one is within that margin. Signs are counted likewise. A percentage is null where the mean size is within the margin. Agreement between methods doesn't show that they're right.", "quantities": [{"quantity": "the boundary's energy, in J/m²", "methods_and_checks": ["DFT at 0 K in the DFT code, on the lowest form that a search with potentials found, but for any that was set aside. r²SCAN relaxed it, and PBEsol and RPBE are single points, scaled to their own bulk volumes. The boundary has the crystal's own composition. The parted faces keep the boundary's repeat, with no larger reconstruction, and may keep part of the boundary. A larger repeat or a further search may find a weaker cut. Our energies of conducting compounds' boundaries have no lab check, as we found no usable measurement."], "members": [{"member": "38.2°, Σ7 (321)[-111] symmetric tilt boundary", "r²SCAN": 2.024, "PBEsol": 2.352, "RPBE": 1.767}, {"member": "60°, Σ3 (112)[1-10] symmetric tilt boundary", "r²SCAN": 1.732, "PBEsol": 2.205, "RPBE": 1.502}], "agreement": {"margin": 0.02, "all methods": {"on_each_member's_sign": {"agree": 2, "disagree": 0}, "on_each_pair's_order": {"agree": 1, "disagree": 0}}, "PBEsol against r²SCAN": {"on_each_member's_sign": {"agree": 2, "disagree": 0}, "on_each_pair's_order": {"agree": 1, "disagree": 0}, "mean_difference": 0.4, "mean_absolute_difference_as_percent_of_the_mean_size": 21.3, "mean_absolute_difference_in_changes_between_members_as_percent_of_their_mean_size": 49.7}, "RPBE against r²SCAN": {"on_each_member's_sign": {"agree": 2, "disagree": 0}, "on_each_pair's_order": {"agree": 1, "disagree": 0}, "mean_difference": -0.244, "mean_absolute_difference_as_percent_of_the_mean_size": 13.0, "mean_absolute_difference_in_changes_between_members_as_percent_of_their_mean_size": 9.2}}}, {"quantity": "the work of separation, in J/m²", "methods_and_checks": ["DFT at 0 K in the DFT code, on the lowest form that a search with potentials found, but for any that was set aside. r²SCAN relaxed it, and PBEsol and RPBE are single points, scaled to their own bulk volumes. The boundary has the crystal's own composition. The parted faces keep the boundary's repeat, with no larger reconstruction, and may keep part of the boundary. A larger repeat or a further search may find a weaker cut. Our energies of conducting compounds' boundaries have no lab check, as we found no usable measurement."], "members": [{"member": "38.2°, Σ7 (321)[-111] symmetric tilt boundary", "r²SCAN": 2.82, "PBEsol": 3.09, "RPBE": 2.22}, {"member": "60°, Σ3 (112)[1-10] symmetric tilt boundary", "r²SCAN": 3.12, "PBEsol": 3.2, "RPBE": 2.42}], "agreement": {"margin": 0.04, "all methods": {"on_each_member's_sign": {"agree": 2, "disagree": 0}, "on_each_pair's_order": {"agree": 1, "disagree": 0}}, "PBEsol against r²SCAN": {"on_each_member's_sign": {"agree": 2, "disagree": 0}, "on_each_pair's_order": {"agree": 1, "disagree": 0}, "mean_difference": 0.175, "mean_absolute_difference_as_percent_of_the_mean_size": 5.9, "mean_absolute_difference_in_changes_between_members_as_percent_of_their_mean_size": 63.3}, "RPBE against r²SCAN": {"on_each_member's_sign": {"agree": 2, "disagree": 0}, "on_each_pair's_order": {"agree": 1, "disagree": 0}, "mean_difference": -0.65, "mean_absolute_difference_as_percent_of_the_mean_size": 21.9, "mean_absolute_difference_in_changes_between_members_as_percent_of_their_mean_size": 33.3}}}, {"quantity": "the excess volume, in Å³/Å²", "methods_and_checks": ["DFT at 0 K in the DFT code, on the lowest form that a search with potentials found, but for any that was set aside. r²SCAN relaxed it, and PBEsol and RPBE are single points, scaled to their own bulk volumes. The boundary has the crystal's own composition. The parted faces keep the boundary's repeat, with no larger reconstruction, and may keep part of the boundary. A larger repeat or a further search may find a weaker cut. Our energies of conducting compounds' boundaries have no lab check, as we found no usable measurement."], "members": [{"member": "38.2°, Σ7 (321)[-111] symmetric tilt boundary", "r²SCAN": 0.66}, {"member": "60°, Σ3 (112)[1-10] symmetric tilt boundary", "r²SCAN": 0.78}]}]}